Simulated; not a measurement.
{"reaction": "AlF3 + CH3 → AlF2 + CH3F", "what": "Abstraction in the gas: CH3 takes F from Al.", "about": "One reaction of two uncharged molecules in the gas. The first is a precursor for atomic layer or chemical vapour deposition, a fragment of one or the product of its earlier exchanges, and the other a co-reactant, etchant, by-product or radical that it may meet. Such reactions run where doses overlap, and are only analogues of those on a surface. The reaction was listed by rule, so the same pair may react faster in another way, and its molecules may never have been made. Each is taken as a monomer, though some, such as BH3 and many of Al's, dimerise. Formulas show which atoms are joined, and no multiple bonds.", "method": {"program": "PySCF 2.15.1, in Gaussian basis sets with density fitting. Elements beyond Kr have scalar-relativistic core potentials, and lighter ones no relativity.", "search": "The learned potential OrbMol-v2 searched each molecule's shapes, conformers and spins. It sought the path from random guesses with the bonds half made, and by drawing the free molecules together, and followed each saddle down on both sides. Isomers of one complex are taken to interconvert freely.", "structures": "The lowest few forms of each molecule and the lowest path's saddles were relaxed in ωB97X-D3(BJ), in def2-TZVP with def2-SVP on C and H. So were that path's intermediates, and the reactants' complex and the deepest one where the potential binds them by over 34 kJ/mol, in one whole spin. That functional also gave the harmonic vibrations (by finite differences), the dipoles, the Mayer bond orders and the Hirshfeld charges, whose free atoms are spherical, spin-restricted Hartree–Fock ones.", "energies": "Single points on those structures in def2-TZVPD, with no counterpoise correction. ωB97M-V is the main method, and each molecule has the spin that is lowest in it. Open shells are unrestricted, and so is a singlet saddle, pair's complex or molecule with a partly filled d shell, where ωB97X-D3(BJ) finds that lower. Those states were tested for stability only in that functional, from which the others start. The d⁰ molecules of Cr, Ru and Os were tested too, unless a doubt says otherwise, but are taken as open shells only where all four functionals prefer that by 8 kJ/mol or more, since exact exchange favours it. Other singlet molecules are restricted and untested. r²SCAN has no exact exchange, and usually puts barriers too low. Spin–orbit coupling is left out, but for the levels of free O, OH and halogen atoms, which are from separate first-order PBE0 runs in our DFT code.", "CCSD(T)": "On restricted Hartree–Fock orbitals with a frozen core, in def2-TZVPP, plus MP2's change on going to def2-QZVPP. It isn't extrapolated to a complete basis. Transition metals' outer s and p shells, and the d shells of Ga to Br and In to I, are correlated in these valence bases with no counterpoise correction, which overbinds their saddles and complexes (by up to 26 kJ/mol, or 39%, in a few tests in MP2).", "thermal_terms": "Ideal gases at 1 bar, of rigid rotors with unscaled harmonic vibrations, each in one conformer. The entropy of modes under about 100 cm⁻¹ is damped by Grimme's formula. All the methods share these terms.", "rates": "Transition-state theory from the free reactants over each saddle, with Eckart's tunnelling. That is in series with their meeting, as hard spheres 5 Å across, and with the products' parting, by detailed balance with such a meeting (or for a single product, with its falling apart at kT/h). They're forward rates, in the limit of high pressure, with any complex in a steady state. An error of 10 kJ/mol changes one eightfold at 300 °C. The shared entropies' error can be tenfold too, and isn't in the spread."}, "known_errors": ["Against measurements on small molecules, ωB97M-V missed three of our five marks. Its reaction enthalpies are off by 7 kJ/mol on average (8%) in 27 cases with no transition metal, which passed, and by 20 (24%) in 14 with one, which missed. Its 16 rates of abstraction are off threefold on average, which passed. Its 12 other rates are off twentyfold, and their changes between like cases by 106%, which missed. The worst are its only two of transition metals: Ti(NMe2)4 with NH3 is ten million times too slow, for no known reason, and Fe(CO)4 with H2, which changes spin, 20,000 times too fast. Its 20 activation energies are off by 7 kJ/mol (42%), which missed. In that order CCSD(T), which lacks that Ti case, is off by 6%, 16%, elevenfold, eightfold and 21%. Four more cases have no calculated rate. Nearly all the rates are of silanes and germanes, and none is of Mo, W, Ru, Rh or Ir, nor of an exchange between centres, a silylation, an addition to an oxo or a transfer of O.", "In 47 random cases with a rate, most of them small, a separate search from other random starts gave one over ten times higher in 1 (2%), by 300,000 times, and over ten times lower in 2.", "DFT refines only the potential's lowest saddle for a stage, unless that fails. "], "molecules": {"AlF3": {"spin": "singlet", "reacting_bonds": ["Al–F 1.64 Å, order 1.15"], "charges_e": ["Al +0.86"], "dipole_D": 0.0, "symmetry_number": 6}, "CH3": {"spin": "doublet", "dipole_D": 0.0, "symmetry_number": 6}, "AlF2": {"spin": "doublet", "charges_e": ["Al +0.60"], "dipole_D": 1.82, "symmetry_number": 2}, "CH3F": {"spin": "singlet", "reacting_bonds": ["C–F 1.39 Å, order 0.86"], "charges_e": ["C -0.01"], "dipole_D": 1.96, "symmetry_number": 3}}, "reaction_enthalpy_at_298_K_kJ_mol": {"ωB97M-V": 182.9, "PW6B95-D3(BJ)": 168.3, "PBE0-D3(BJ)": 166.2, "r²SCAN-D4": 187.3, "CCSD(T)": 194.0, "range": "27.8 kJ/mol, 15% of their mean size", "signs": "agree"}, "of_which_zero_point_kJ_mol": 16.7, "reaction_entropy_at_298_K_J_mol_K": 15.0, "ωB97M-V_reaction_free_energy_at_1_bar_kJ_mol": {"100 °C": 177.5, "200 °C": 176.6, "300 °C": 176.0, "400 °C": 175.7}, "paths": [{"whole_spin": "doublet", "tries": 240, "path": "The lowest found. A lower one may exist.", "stages": [{"saddle_between": "the reactants' complex and the products' complex, by descents in DFT", "imaginary_mode_cm-1": "838i", "enthalpy_over_the_free_reactants_at_298_K_kJ_mol": {"ωB97M-V": 191.6, "PW6B95-D3(BJ)": 176.9, "PBE0-D3(BJ)": 176.4, "r²SCAN-D4": 176.8, "CCSD(T)": 214.3, "range": "37.9 kJ/mol, 20% of their mean size", "signs": "agree"}, "of_which_zero_point_kJ_mol": 14.3, "entropy_at_298_K_J_mol_K": -117.3, "parting": ["Al–F 1.80 Å, order 0.60"], "forming": ["C–F 1.71 Å, order 0.40"], "other_bonds_between_the_two": ["Al–C 2.69 Å, order 0.45"], "charge_on_the_first_reactants_atoms_e": -0.25, "spin_on_them": 0.71, "structure_Å": "Al 0.00 0.00 0.00; F 1.09 1.10 0.92; F 0.71 -1.50 -0.03; F -0.46 0.70 -1.43; C 0.51 0.82 2.51; H 0.51 -0.26 2.67; H -0.46 1.31 2.58; H 1.35 1.36 2.96"}], "lowest_complexes_found": [{"what": "the reactants' complex", "enthalpy_over_the_free_reactants_at_298_K_kJ_mol": {"ωB97M-V": -43.9, "PW6B95-D3(BJ)": -49.2, "PBE0-D3(BJ)": -48.6, "r²SCAN-D4": -51.3, "range": "7.4 kJ/mol, 15% of their mean size", "signs": "agree"}, "entropy_at_298_K_J_mol_K": -116.8, "parting": ["Al–F 1.65 Å, order 1.10"], "forming": ["C–F 3.02 Å, order 0.00"], "other_bonds_between_the_two": ["Al–C 2.35 Å, order 0.44"], "charge_on_the_first_reactants_atoms_e": -0.24, "spin_on_them": 0.19}]}], "rates": {"°C": [100, 200, 300, 400], "log10_rate_constant_cm3_per_molecule_and_s": {"ωB97M-V": [-39.3, -33.5, -29.8, -27.1], "PW6B95-D3(BJ)": [-37.2, -31.9, -28.4, -26.0], "PBE0-D3(BJ)": [-37.1, -31.8, -28.4, -25.9], "r²SCAN-D4": [-37.3, -32.0, -28.5, -26.0], "CCSD(T)": [-42.4, -36.0, -31.8, -28.9], "range": [5.3, 4.2, 3.4, 3.0]}, "ωB97M-V_log10_chance_per_collision": [-30.0, -24.4, -20.7, -18.0], "ωB97M-V_limited_at_300_°C_by": "a saddle", "ωB97M-V_tunnelling_factor_at_the_highest_saddle": [1.5, 1.3, 1.2, 1.1]}, "run_times": ["search over shapes, conformers and spins, with the learned potential OrbMol-v2, 4 runs (3 to 5 atoms): 13 to 14 s each on 4 vCPUs (AMD EPYC).", "ωB97X-D3(BJ) relaxations and vibrations, and single points in four functionals, in PySCF, 4 runs (3 to 5 atoms): 17 to 55 s each on 4 vCPUs (AMD EPYC).", "search for a reaction's path, with the learned potential OrbMol-v2, 2 runs (8 atoms): 189 to 269 s each on 16 vCPUs (AMD EPYC, Intel Xeon).", "ωB97X-D3(BJ) saddle search and vibrations, and single points in four functionals, in PySCF (8 atoms): 532 s on 8 vCPUs (AMD EPYC).", "ωB97X-D3(BJ) relaxation of a complex, its vibrations, and single points in four functionals, in PySCF (8 atoms): 191 s on 8 vCPUs (AMD EPYC).", "CCSD(T) in a triple-zeta basis, and MP2 in that and a quadruple-zeta one, in PySCF (8 atoms): 1,150 s on 8 vCPUs (AMD EPYC).", "CCSD(T) in a triple-zeta basis, and MP2 in that and a quadruple-zeta one, in PySCF, 4 runs (3 to 5 atoms): 11 to 179 s each on 4 vCPUs (AMD EPYC)."]}